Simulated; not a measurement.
{"series": "Adsorption of C4F8 on metals with adsorbed O", "what_changes": "the metal, with its usual cover of O", "about": "These values are gathered from the members' own records, and the series may have further members that aren't given here. A pair of members is compared in the methods that have both. The methods disagree on it if two put it in opposite orders, each by more than any stated margin, and it's otherwise too close to tell if one is within that margin. Signs are counted likewise. A percentage is null where the mean size is within the margin. Agreement between methods doesn't show that they're right.", "quantities": [{"quantity": "adsorption energy, in eV", "methods_and_checks": ["Plane-wave PAW DFT, with one adsorbate in a periodic slab's cell. A learned potential proposed the poses, r²SCAN+rVV10 relaxed the best, and the other functionals took its lowest structure, which they relaxed again on metals and left as it was elsewhere, so another form may be lower in them. Each value is for the lowest structure found in which the adsorbate stays whole, counted from the clean slab and the free adsorbate, and is negative for binding. A member that reacted in every start, or in effect in its lowest structure, is missing. Reactions weren't searched for and no barrier was calculated, so a member with no remark on a lower product may be only metastable too. Members can also differ in their cell, as each one's coverage shows, and unlike surfaces in their slab's thickness and in how fully they're ended."], "members": [{"member": "Mo(110), with half a layer of O in threefold hollows (2×1)", "note": "0.9 per nm²; no bond to the surface; its class is unchecked against measurements", "r²SCAN+rVV10": -0.49, "rev-vdW-DF2": -0.33, "vdW-DF2": -0.38}, {"member": "Ru(0001), with a quarter layer of O in hcp hollows (2×2)", "note": "1.0 per nm²; F partly bonded to the surface's Ru at 2.63 Å; its class is unchecked against measurements", "r²SCAN+rVV10": -0.53, "rev-vdW-DF2": -0.33, "vdW-DF2": -0.36}, {"member": "W(110), with half a layer of O in threefold hollows (2×1)", "note": "0.9 per nm²; no bond to the surface; its class is unchecked against measurements", "r²SCAN+rVV10": -0.48, "rev-vdW-DF2": -0.32, "vdW-DF2": -0.37}, {"member": "Ir(111), with a quarter layer of O in fcc hollows (2×2)", "note": "1.0 per nm²; no bond to the surface; its class is unchecked against measurements", "r²SCAN+rVV10": -0.5, "rev-vdW-DF2": -0.32, "vdW-DF2": -0.37}], "agreement": {"margin": 0.05, "all methods": {"on_each_member's_sign": {"agree": 4, "disagree": 0}, "on_each_pair's_order": {"agree": 0, "disagree": 0, "too_close_to_tell": 6}}, "rev-vdW-DF2 against r²SCAN+rVV10": {"on_each_member's_sign": {"agree": 4, "disagree": 0}, "on_each_pair's_order": {"agree": 0, "disagree": 0, "too_close_to_tell": 6}, "mean_difference": 0.175, "mean_absolute_difference_as_percent_of_the_mean_size": 35.0, "mean_absolute_difference_in_changes_between_members_as_percent_of_their_mean_size": null}, "vdW-DF2 against r²SCAN+rVV10": {"on_each_member's_sign": {"agree": 4, "disagree": 0}, "on_each_pair's_order": {"agree": 0, "disagree": 0, "too_close_to_tell": 6}, "mean_difference": 0.13, "mean_absolute_difference_as_percent_of_the_mean_size": 26.0, "mean_absolute_difference_in_changes_between_members_as_percent_of_their_mean_size": null}}}]}